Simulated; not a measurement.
{"formula": "Ho4OsBr4", "space_group": "C2/c", "property": "orbital make-up of the electronic states", "method": {"name": "r²SCAN+rVV10, with Löwdin's projections of the states", "program": "our DFT code", "known_error": "In our tests on 61 crystals, our DFT code and VASP agreed within 0.05 eV on a centre and 1 point on a share nine times in ten, but another choice of orbitals often changes a share by 10 to 60% of itself, and typically moves a centre by 0.1 eV, or by 0.3 for an early metal's d and 0.7 for a metal's p."}, "notes": ["Our DFT code projects the states on free atoms' orbitals, made orthogonal by Löwdin's method, and our own script averages over energy, so counts and shares are approximate.", "A shell's centre is the mean energy of the middle 80% of its filled states, over all its element's atoms, and its marks are the means around their 10% and 90% points. Its count includes its share of the bonds, so a formally empty shell has one too.", "Energies are from the valence-band top, and states are counted down to −12 eV, or −17 for Ho 5d and Br 4p. A shell may have gaps between its marks, so its centre is a mean and needn't be a level. Weight in a distant band can pull a mark far out, and the centre too.", "The shares of the highest filled and the lowest empty state are means over any states that are degenerate with them. Those within 0.3 eV can differ, since a flatter band nearby can outweigh that state.", "The rest of the states lies in shells that aren't named, such as most elements' outer s, or in no orbital, as between the atoms. Most metals' empty p shells aren't projected on, so their neighbours' counts and shares take in part of that weight.", "The d shell of Ho is wide enough to take in part of the neighbours' states, so its weight in the filled states can be too high.", "These states are calculated without spin–orbit coupling, which would split Br 4p and Os 5d.", "The remaining notes are on the crystal's structure and ground state.", "Ho is calculated as trivalent, with its 4f electrons held in the core, so their moment and levels are left out. Its PAW file is pslibrary's, regenerated with an added f projector that was set by agreement with VASP.", "With spin–orbit coupling a gap in r²SCAN+rVV10 is usually too narrow, so it needn't be nearer the real one than the gap without.", "The ground state's values with spin–orbit coupling are our DFT code's without it, plus the changes that VASP finds in r²SCAN, since our DFT code can't add it with our PAW files that hold 4f electrons in the core."], "caution": "The crystal's structure or ground state is in some doubt; see the notes after the results.", "structure": {"cell": {"a": 12.424, "b": 12.309, "c": 6.495, "beta": 90.92}, "sites": [["Ho", "8f", 0.0763, 0.1755, 0.4901], ["Ho", "8f", 0.1744, 0.0763, 0.0098], ["Os", "4e", 0, 0.9945, 0.25], ["Br", "8f", 0.1179, 0.3042, 0.0917], ["Br", "8f", 0.1935, 0.3884, 0.5937]], "relaxed_in": "r²SCAN+rVV10", "starting_structure": "a guess, made by putting other elements into another crystal's structure, and relaxing or resizing it with learned potentials"}, "values": {"filled_shells": {"Ho 5d": {"electrons_per_atom": 1.9, "centre_eV": -2.71, "lower_mark_eV": -6.2, "upper_mark_eV": -0.3}, "Os 5d": {"electrons_per_atom": 6.9, "centre_eV": -2.44, "lower_mark_eV": -3.0, "upper_mark_eV": -1.7}, "Br 4p": {"electrons_per_atom": 5.3, "centre_eV": -5.67, "lower_mark_eV": -6.8, "upper_mark_eV": -4.5}}, "shares_within_0.3_eV_of_the_valence_band_top_percent": {"Ho 5d": 83, "Br 4p": 1, "the rest": 16}, "shares_within_0.3_eV_of_the_conduction_band_bottom_percent": {"Ho 5d": 76, "Os 5d": 10, "Br 4p": 3, "the rest": 11}, "shares_of_the_highest_filled_state_percent": {"Ho 5d": 85, "Br 4p": 1, "the rest": 14}, "shares_of_the_lowest_empty_state_percent": {"Ho 5d": 79, "Os 5d": 7, "Br 4p": 2, "the rest": 12}}, "ground_state": {"method": "r²SCAN+rVV10", "program": "our DFT code", "energy_above_hull_meV_per_atom": 0, "magnetic_order_without_4f_moments": "none"}, "notes_on_the_results": {"notes": ["The remaining notes are on the crystal's structure and ground state.", "The ground state's band edges weren't searched for again with spin–orbit coupling, so its gap with that may be too wide.", "At its size, the gap in r²SCAN+rVV10 is typically 20 to 40% too narrow, by our tests, and can be under half the real one."]}, "run_times": {"this_property": ["Our DFT code, r²SCAN+rVV10 single point with density of states (18 atoms, 80 k-points, 441-point k-mesh for the density of states): 1.9 min on 16 vCPUs (Intel Xeon)."]}}